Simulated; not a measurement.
{"title": "Sb dissolved in ordered TiAlN₂", "series": ["Guests in ordered TiAlN₂, between the sites", "Guests in ordered TiAlN₂, on the Al site", "Guests in ordered TiAlN₂, on the N site", "Guests in ordered TiAlN₂, on the Ti site", "Sb in conducting nitrides, between the sites", "Sb in conducting nitrides, on a metal's site", "Sb in conducting nitrides, on a non-metal's site"], "method": "Plane-wave PAW DFT in our DFT code, in a neutral periodic cell of the ideal crystal, of fixed size, at 0 K, with no zero-point energy or spin–orbit coupling. The learned potential PET-OMat-S 1.0 proposed starting structures, and gives none of the values. r²SCAN relaxed them with quicker settings: a 2×2×2 k-mesh, a smearing of 0.2 eV, coarser grids, larger cores for a host's late metals, and plane waves that fade out around 390 eV. r²SCAN's energies are single points at those structures, on a 6×6×6 mesh (interpolated from a coarser one) with that cutoff at 510 eV and a search for lower electronic and magnetic states, and are extrapolated from a smearing of 0.1 eV to none. PBEsol, RPBE and optB86b-vdW gave single points on the coarse mesh, with spin only where r²SCAN has moments and with those structures stretched to each one's own lattice, and take r²SCAN's correction for the mesh.", "definitions": "A solution energy is that of putting one guest atom in the crystal, and is positive where that costs energy. The guest comes from rhombohedral Sb. A removed host atom joins its own pure element (hexagonal close-packed Ti; face-centred cubic Al; N₂ gas), so energies for different sites aren't for one equilibrium. A relaxation volume is by how much the defect would swell the crystal at a fixed shape (which the bulk modulus also assumes), from the cell's pressure. The strain energy is roughly what that swelling would take off the solution energy, and hasn't been taken off.", "known_errors": "These solution energies haven't been checked against measurements. In tests, a final mesh 1.6 times as dense moved 9 solution energies by 0.03 eV on average (0.9% of their size, and 0.06 eV at most). Cells of twice the size moved 15 solution energies by 0.05 eV on average (1.4% of their size, and 0.19 eV at most). VASP in our DFT code's place moved 9 solution energies by 0.01 eV on average (0.3% of their size, and 0.03 eV at most).", "host": {"name": "ordered TiAlN₂", "structure": "rock salt with its two metals in the γ-LiFeO₂ order, as a model of the random alloy", "space_group": "I4_1/amd (141)", "r²SCAN lattice constants, Å": [4.155, 4.155, 8.316], "r²SCAN bulk modulus, GPa": 278, "supercell": "128 sites, at least 11.75 Å from their images", "formation energy, eV per atom": {"r²SCAN": -1.56, "PBEsol": -1.51, "RPBE": -1.14, "optB86b-vdW": -1.54}, "r²SCAN mean Bader charges, e": {"Ti": 1.85, "Al": 2.54, "N": -2.19}}, "sites": {"on the Ti site": {"solution energy, eV": {"against pure Ti": {"r²SCAN": 8.45, "PBEsol": 7.94, "RPBE": 7.89, "optB86b-vdW": 8.16}}, "agreement": "r²SCAN, PBEsol, RPBE and optB86b-vdW put it from 7.89 to 8.45 eV, a spread of 7% of r²SCAN's value.", "in r²SCAN": {"guest's nearest atoms' distances, Å": {"N": [2.05, 2.06, 2.06, 2.06, 2.12, 2.13]}, "guest's Bader charge, e": 2.63, "guest's Bader volume, Å³": 9.2, "guest's moment, μB": 0.01, "relaxation volume, Å³": 6.6, "those distances in the perfect crystal, Å": {"N": [2.08, 2.08, 2.08, 2.08, 2.18, 2.18]}, "guest's distance from the site, Å": 0.0, "largest move of a host atom, Å": 0.12, "strain energy of the fixed cell, eV": 0.03, "atoms around the guest (x y z from it, Å)": "N 2.05 0.00 0.09; N -2.05 0.00 0.09; N 0.00 -2.05 -0.09; N 0.00 2.05 -0.09; N 0.00 0.00 -2.12; N 0.00 0.00 2.13; Al 0.00 2.10 -2.10; Al -2.10 0.00 2.10; Al 0.00 -2.10 -2.10; Al 2.10 0.00 2.10; Al -2.12 2.12 0.00; Al 2.12 -2.12 0.00; Al 2.12 2.12 0.00; Al -2.12 -2.12 0.00; Ti -2.17 0.00 -2.15; Ti 0.00 2.17 2.16; Ti 0.00 -2.17 2.16; Ti 2.17 0.00 -2.15"}}, "on the Al site": {"solution energy, eV": {"against pure Al": {"r²SCAN": 7.67, "PBEsol": 7.04, "RPBE": 7.03, "optB86b-vdW": 7.3}}, "agreement": "r²SCAN, PBEsol, RPBE and optB86b-vdW put it from 7.03 to 7.67 eV, a spread of 8% of r²SCAN's value.", "in r²SCAN": {"guest's nearest atoms' distances, Å": {"N": [2.05, 2.05, 2.12, 2.12, 2.12, 2.12]}, "guest's Bader charge, e": 2.49, "guest's Bader volume, Å³": 9.5, "guest's moment, μB": 0.0, "relaxation volume, Å³": 9.6, "those distances in the perfect crystal, Å": {"N": [1.98, 1.98, 2.08, 2.08, 2.08, 2.08]}, "guest's distance from the site, Å": 0.0, "largest move of a host atom, Å": 0.09, "strain energy of the fixed cell, eV": 0.07, "atoms around the guest (x y z from it, Å)": "N 0.00 0.00 2.05; N 0.00 0.00 -2.05; N -2.12 0.00 -0.11; N 2.12 0.00 -0.11; N 0.00 2.12 0.11; N 0.00 -2.12 0.11; Al 0.00 2.13 2.12; Al 0.00 -2.13 2.12; Al 2.13 0.00 -2.12; Al -2.13 0.00 -2.12; Ti 2.14 2.13 0.00; Ti -2.14 2.13 0.00; Ti -2.13 -2.13 0.00; Ti 2.14 -2.13 0.00; Ti 0.00 2.13 -2.14; Ti 0.00 -2.14 -2.14; Ti -2.14 0.00 2.14; Ti 2.14 0.00 2.14"}}, "on the N site": {"solution energy, eV": {"against pure N": {"r²SCAN": 12.89, "PBEsol": 12.16, "RPBE": 11.22, "optB86b-vdW": 12.21}}, "agreement": "r²SCAN, PBEsol, RPBE and optB86b-vdW put it from 11.22 to 12.89 eV, a spread of 13% of r²SCAN's value.", "in r²SCAN": {"guest's nearest atoms' distances, Å": {"Al": [2.31, 2.36, 2.37], "Ti": [2.38, 2.38, 2.43], "N": [2.91, 2.92, 2.99, 3.0]}, "guest's Bader charge, e": -1.56, "guest's Bader volume, Å³": 21.2, "guest's moment, μB": 0.0, "relaxation volume, Å³": 25.8, "those distances in the perfect crystal, Å": {"Al": [1.98, 2.08, 2.08], "Ti": [2.08, 2.08, 2.18]}, "guest's distance from the site, Å": 0.02, "largest move of a host atom, Å": 0.31, "strain energy of the fixed cell, eV": 0.5, "atoms around the guest (x y z from it, Å)": "Al 0.00 0.03 2.31; Al -0.01 -2.36 -0.10; Al 0.00 2.37 -0.10; Ti 2.37 0.01 -0.16; Ti -2.37 0.01 -0.16; Ti 0.00 0.01 -2.43; N 0.00 -2.16 1.94; N 0.00 2.17 1.95; N 0.00 -2.11 -2.12; N 0.00 2.12 -2.12; N 2.12 0.01 2.14; N -2.12 0.01 2.14; N 2.16 -2.11 -0.19; N -2.16 -2.11 -0.19; N 2.16 2.12 -0.19; N -2.16 2.12 -0.19; N 2.10 0.01 -2.30; N -2.10 0.01 -2.30"}}, "added, as an interstitial": {"solution energy, eV": {"r²SCAN": 14.63, "PBEsol": 13.89, "RPBE": 13.33, "optB86b-vdW": 13.86}, "agreement": "r²SCAN, PBEsol, RPBE and optB86b-vdW put it from 13.33 to 14.63 eV, a spread of 9% of r²SCAN's value.", "in r²SCAN": {"form": "The guest is on a site of N, 0.15 Å from its centre. Empty or shared site: N (2.8 Å from the guest). An atom of N (2.9 Å from the guest) lies off the sites, 1.36 Å from an atom of N. An atom of N (2.9 Å from the guest) lies off the sites, 1.36 Å from an atom of N.", "guest's nearest atoms' distances, Å": {"Al": [2.34, 2.36, 2.39], "Ti": [2.38, 2.42, 2.46], "N": [2.88, 2.89, 2.9, 2.93, 2.96, 3.0, 3.03]}, "guest's Bader charge, e": -1.54, "guest's Bader volume, Å³": 21.4, "guest's moment, μB": 0.0, "relaxation volume, Å³": 35.4, "atoms around the guest (x y z from it, Å)": "Al -0.24 0.37 2.30; Al 2.34 0.20 -0.19; Ti -0.05 -2.34 -0.45; Al -2.38 0.17 -0.18; Ti -0.05 2.41 -0.22; Ti -0.07 0.13 -2.46; N 2.20 0.16 1.85; N -0.05 -1.48 2.49; N -0.05 -2.45 1.54; N -2.24 0.17 1.88; N 2.08 -2.08 -0.32; N -2.16 -2.06 -0.31; N 2.07 0.12 -2.20; N -0.06 2.28 2.06; N -2.16 0.12 -2.19; N 2.07 2.26 -0.27; N -2.15 2.25 -0.27; N -0.05 -1.98 -2.46; N -0.05 2.20 -2.38; Ti 1.93 -1.91 1.92; Ti -2.03 -1.96 1.94", "strain energy of the fixed cell, eV": 0.95}}}, "run_times": ["r²SCAN relaxation of the perfect supercell, in our DFT code (128 atoms): 61 s on 16 vCPUs (AMD EPYC).", "r²SCAN single points at the full cutoff, on the fine mesh with a search for lower electronic states, and on the coarse mesh, in our DFT code (128 atoms): 960 s on 16 vCPUs (AMD EPYC).", "single points in PBEsol, RPBE, optB86b-vdW, in our DFT code (128 atoms): 77 s on 8 vCPUs (AMD EPYC).", "relaxations of a reference crystal or molecule in each functional, in our DFT code, 10 runs (1 to 8 atoms): 6 to 107 s each on 8 vCPUs (AMD EPYC, Intel Xeon).", "a search for single sites' forms with the learned potential PET-OMat-S 1.0, which only proposes structures, 3 runs (128 atoms): 59 to 75 s each on 4 vCPUs (AMD EPYC).", "r²SCAN relaxations of one site, in our DFT code, 3 runs (128 atoms): 52 to 66 s each on 8 vCPUs (AMD EPYC 9755).", "r²SCAN single points at the full cutoff, on the fine mesh with a search for lower electronic states, and on the coarse mesh, in our DFT code, 11 runs (128 to 129 atoms): 38 to 77 s each on one H100.", "single points in PBEsol, RPBE, optB86b-vdW, in our DFT code, 4 runs (128 to 129 atoms): 11 to 59 s each on one H100.", "a search for forms and paths with the learned potential PET-OMat-S 1.0, which only proposes structures, 2 runs (129 atoms): 1,895 to 2,376 s each on 8 vCPUs (Intel Xeon).", "a stretch of the search for the lowest path, which is many r²SCAN relaxations and elastic bands, in our DFT code (129 atoms): 383 s on one H100."]}